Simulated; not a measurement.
{"series": "Paramagnetic pairs with N on a site of O in rutile SnO₂, at the charge +1", "what_changes": "its partner (a small v is a vacancy)", "about": "These values are gathered from the members' own records, and the series may have further members that aren't given here. A pair of members is compared in the methods that have both. The methods disagree on it if two put it in opposite orders, each by more than any stated margin, and it's otherwise too close to tell if one is within that margin. Signs are counted likewise. A percentage is null where the mean size is within the margin. Agreement between methods doesn't show that they're right.", "quantities": [{"quantity": "the principal hyperfine coupling of ¹⁷O, for the shell and along the axis where it's largest in HSE06, in MHz", "methods_and_checks": ["These are calculated by DFT in VASP, in HSE06, a dielectric-dependent PBE0, r²SCAN and PBEsol, all at HSE06's static structure, with no spin–orbit coupling. Even in the hybrids, a small isotropic part can be off by tens of per cent or more for that reason, as each record's tests on radicals show. Each cell has one k-point. For the same spin density a coupling goes as 1/S. Against measured couplings, HSE06's median error in size was 7% for nuclei other than transition-metal guests' own, which passed our check, and 39% for those, which missed it: d³ and d⁵ ions were too small, and the d⁷ and d⁸ ions of Co, Ni and Cu too large."], "members": [{"member": "F_O, S = 1/2", "HSE06": -7.84, "DD-PBE0": -7.83, "r²SCAN": -9.24, "PBEsol": -8.79}, {"member": "H_i, S = 1/2", "note": "perhaps not the lowest state", "HSE06": -8.32, "DD-PBE0": -8.32, "r²SCAN": -9.73, "PBEsol": -9.25}, {"member": "N_O, S = 1/2", "note": "never the lowest charge", "HSE06": -13.7, "DD-PBE0": -13.7, "r²SCAN": -15.9, "PBEsol": -17.6}, {"member": "Sb_Sn, S = 1/2", "HSE06": -9.83, "DD-PBE0": -9.82, "r²SCAN": -11.6, "PBEsol": -10.8}], "agreement": {"margin": 1.0, "all methods": {"on_each_member's_sign": {"agree": 4, "disagree": 0}, "on_each_pair's_order": {"agree": 5, "disagree": 0, "too_close_to_tell": 1}}, "DD-PBE0 against HSE06": {"on_each_member's_sign": {"agree": 4, "disagree": 0}, "on_each_pair's_order": {"agree": 5, "disagree": 0, "too_close_to_tell": 1}, "mean_difference": 0.005, "mean_absolute_difference_as_percent_of_the_mean_size": 0.1, "mean_absolute_difference_in_changes_between_members_as_percent_of_their_mean_size": 0.2}, "r²SCAN against HSE06": {"on_each_member's_sign": {"agree": 4, "disagree": 0}, "on_each_pair's_order": {"agree": 5, "disagree": 0, "too_close_to_tell": 1}, "mean_difference": -1.7, "mean_absolute_difference_as_percent_of_the_mean_size": 17.1, "mean_absolute_difference_in_changes_between_members_as_percent_of_their_mean_size": 14.5}, "PBEsol against HSE06": {"on_each_member's_sign": {"agree": 4, "disagree": 0}, "on_each_pair's_order": {"agree": 5, "disagree": 0, "too_close_to_tell": 1}, "mean_difference": -1.69, "mean_absolute_difference_as_percent_of_the_mean_size": 17.0, "mean_absolute_difference_in_changes_between_members_as_percent_of_their_mean_size": 46.8}}}, {"quantity": "the principal hyperfine coupling of ¹¹⁹Sn, for the shell and along the axis where it's largest in HSE06, in MHz", "methods_and_checks": ["These are calculated by DFT in VASP, in HSE06, a dielectric-dependent PBE0, r²SCAN and PBEsol, all at HSE06's static structure, with no spin–orbit coupling. Even in the hybrids, a small isotropic part can be off by tens of per cent or more for that reason, as each record's tests on radicals show. Each cell has one k-point. For the same spin density a coupling goes as 1/S. Against measured couplings, HSE06's median error in size was 7% for nuclei other than transition-metal guests' own, which passed our check, and 39% for those, which missed it: d³ and d⁵ ions were too small, and the d⁷ and d⁸ ions of Co, Ni and Cu too large."], "members": [{"member": "F_O, S = 1/2", "HSE06": 450.0, "DD-PBE0": 445.0, "r²SCAN": 477.0, "PBEsol": 438.0}, {"member": "H_i, S = 1/2", "note": "perhaps not the lowest state", "HSE06": 427.0, "DD-PBE0": 423.0, "r²SCAN": 453.0, "PBEsol": 417.0}, {"member": "N_O, S = 1/2", "note": "never the lowest charge", "HSE06": -753.0, "DD-PBE0": -757.0, "r²SCAN": -862.0, "PBEsol": -964.0}, {"member": "Sb_Sn, S = 1/2", "HSE06": 329.0, "DD-PBE0": 325.0, "r²SCAN": 341.0, "PBEsol": 325.0}], "agreement": {"margin": 1.0, "all methods": {"on_each_member's_sign": {"agree": 4, "disagree": 0}, "on_each_pair's_order": {"agree": 6, "disagree": 0}}, "DD-PBE0 against HSE06": {"on_each_member's_sign": {"agree": 4, "disagree": 0}, "on_each_pair's_order": {"agree": 6, "disagree": 0}, "mean_difference": -4.25, "mean_absolute_difference_as_percent_of_the_mean_size": 0.9, "mean_absolute_difference_in_changes_between_members_as_percent_of_their_mean_size": 0.1}, "r²SCAN against HSE06": {"on_each_member's_sign": {"agree": 4, "disagree": 0}, "on_each_pair's_order": {"agree": 6, "disagree": 0}, "mean_difference": -11.0, "mean_absolute_difference_as_percent_of_the_mean_size": 8.9, "mean_absolute_difference_in_changes_between_members_as_percent_of_their_mean_size": 11.4}, "PBEsol against HSE06": {"on_each_member's_sign": {"agree": 4, "disagree": 0}, "on_each_pair's_order": {"agree": 6, "disagree": 0}, "mean_difference": -59.2, "mean_absolute_difference_as_percent_of_the_mean_size": 12.1, "mean_absolute_difference_in_changes_between_members_as_percent_of_their_mean_size": 16.8}}}]}